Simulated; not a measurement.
{"formula": "Ca5Al2Ge2N8", "space_group": "Pbcn", "property": "effective masses", "method": {"name": "r²SCAN without spin–orbit coupling or phonons, as the bare bands' conductivity masses, averaged over each edge's carriers at 300 K", "program": "The DFT code and BoltzTraP2 26.3.1", "known_error": "In our tests against HSE06 with spin–orbit coupling, r²SCAN's mean masses were 8% off for the electrons of 12 semiconductors and 13% off for the holes of nine, which were mostly too light."}, "notes": ["A carrier's mass is the harmonic mean over directions.", "The distance to the next band is the least at one k-point, among the states within 0.1 eV of the edge.", "Values are capped at 50 mₑ. A heavier mass is only rough, and the interpolation's noise can make it far too light.", "The remaining notes are on the crystal's structure and ground state.", "The gap in r²SCAN is typically 20 to 30% too narrow, by our tests."], "values": {"electron_mass_mₑ": 0.38, "electron_masses_by_direction_mₑ": {"along a": 0.38, "along c": 0.38, "along b": 0.39}, "electron_density_of_states_mass_mₑ": 0.37, "effective_density_of_conduction_states_at_300_K_per_cm3": 5.6e+18, "conduction_bottom_at": "Γ", "distance_to_the_next_conduction_band_eV": 0.14, "hole_mass_mₑ": 1.1, "hole_masses_by_direction_mₑ": {"along b": 0.52, "along a": 1.4, "along c": "over 50"}, "hole_density_of_states_mass_mₑ": 2.4, "effective_density_of_valence_states_at_300_K_per_cm3": 9.1e+19, "valence_top_at": "Γ", "distance_to_the_next_valence_band_eV": 0.0}, "structure": {"cell": {"a": 9.317, "b": 6.212, "c": 15.8}, "sites": [["Ca", "4c", 0, 0.121, 0.25], ["Ca", "8d", 0.1417, 0.1305, 0.5762], ["Ca", "8d", 0.2, 0.1778, 0.8958], ["Al", "8d", 0.1458, 0.4114, 0.7373], ["Ge", "8d", 0.0022, 0.3986, 0.426], ["N", "8d", 0.0185, 0.4133, 0.8359], ["N", "8d", 0.0486, 0.1218, 0.4047], ["N", "8d", 0.1493, 0.4912, 0.0046], ["N", "8d", 0.2315, 0.1433, 0.7321]], "relaxed_in": "r²SCAN", "starting_structure": "a guess, made by putting other elements into another crystal's structure, and relaxing or resizing it with learned potentials"}, "ground_state": {"method": "r²SCAN", "program": "dft", "energy_above_hull_meV_per_atom": 0, "magnetic_order": "none"}, "notes_on_the_results": {"notes": ["Holes, whose edge lies at Γ: 0.52 mₑ along b, 1.44 along a and 54 along c, with a harmonic mean of 1.15. Their density-of-states mass, with all bands and valleys, is 2.36 mₑ. At the edge's own wavevector, the next band lies 0.02 eV lower. Among the states within 0.1 eV of the edge, that vertical distance falls to zero."]}, "run_times": {"this_property": ["r²SCAN single point with band energies, 6 runs (68 atoms, 12 k-points): from 30 s (bands at 18 k-points) to 7.3 min (bands at 320 k-points) on 16 vCPUs (Intel Xeon), summing to 17 min.", "BoltzTraP2, band interpolation and Boltzmann transport (68 atoms, 11 bands, 260 irreducible k-points): 7 s on 4 vCPUs (AMD EPYC).", "Together these used 4.6 vCPU-hours."]}}